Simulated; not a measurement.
{"reaction": "Ti(CH3)Cl3 + AlCl3 → TiCl4 + Al(CH3)Cl2", "what": "Exchange of ligands in the gas: CH3 on Ti changes places with Cl on the Al of AlCl3.", "about": "One reaction of two uncharged molecules in the gas. The first is a precursor for atomic layer or chemical vapour deposition, a fragment of one or the product of its earlier exchanges, and the other a co-reactant, etchant, by-product or radical that it may meet. Such reactions run where doses overlap, and are only analogues of those on a surface. The reaction was listed by rule, so the same pair may react faster in another way, and its molecules may never have been made. Each is taken as a monomer, though some, such as BH3 and many of Al's, dimerise. Formulas show which atoms are joined, and no multiple bonds.", "method": {"program": "PySCF 2.15.1, in Gaussian basis sets with density fitting. Elements beyond Kr have scalar-relativistic core potentials, and lighter ones no relativity.", "search": "The learned potential OrbMol-v2 searched each molecule's shapes, conformers and spins. It sought the path from random guesses with the bonds half made, and by drawing the free molecules together, and followed each saddle down on both sides. Isomers of one complex are taken to interconvert freely.", "structures": "The lowest few forms of each molecule and the lowest path's saddles were relaxed in ωB97X-D3(BJ), in def2-TZVP with def2-SVP on C and H. So were that path's intermediates, and the reactants' complex and the deepest one where the potential binds them by over 34 kJ/mol, in one whole spin. That functional also gave the harmonic vibrations (by finite differences), the dipoles, the Mayer bond orders and the Hirshfeld charges, whose free atoms are spherical, spin-restricted Hartree–Fock ones.", "energies": "Single points on those structures in def2-TZVPD, with no counterpoise correction. ωB97M-V is the main method, and each molecule has the spin that is lowest in it. Open shells are unrestricted, and so is a singlet saddle, pair's complex or molecule with a partly filled d shell, where ωB97X-D3(BJ) finds that lower. Those states were tested for stability only in that functional, from which the others start. The d⁰ molecules of Cr, Ru and Os were tested too, unless a doubt says otherwise, but are taken as open shells only where all four functionals prefer that by 8 kJ/mol or more, since exact exchange favours it. Other singlet molecules are restricted and untested. r²SCAN has no exact exchange, and usually puts barriers too low. Spin–orbit coupling is left out, but for the levels of free O, OH and halogen atoms, which are from separate first-order PBE0 runs in our DFT code.", "CCSD(T)": "On restricted Hartree–Fock orbitals with a frozen core, in def2-TZVPP, plus MP2's change on going to def2-QZVPP. It isn't extrapolated to a complete basis. Transition metals' outer s and p shells, and the d shells of Ga to Br and In to I, are correlated in these valence bases with no counterpoise correction, which overbinds their saddles and complexes (by up to 26 kJ/mol, or 39%, in a few tests in MP2).", "thermal_terms": "Ideal gases at 1 bar, of rigid rotors with unscaled harmonic vibrations, each in one conformer. The entropy of modes under about 100 cm⁻¹ is damped by Grimme's formula. All the methods share these terms.", "rates": "Transition-state theory from the free reactants over each saddle, with Eckart's tunnelling. That is in series with their meeting, as hard spheres 5 Å across, and with the products' parting, by detailed balance with such a meeting (or for a single product, with its falling apart at kT/h). They're forward rates, in the limit of high pressure, with any complex in a steady state. An error of 10 kJ/mol changes one eightfold at 300 °C. The shared entropies' error can be tenfold too, and isn't in the spread."}, "known_errors": ["Against measurements on small molecules, ωB97M-V missed three of our five marks. Its reaction enthalpies are off by 7 kJ/mol on average (8%) in 27 cases with no transition metal, which passed, and by 20 (24%) in 14 with one, which missed. Its 16 rates of abstraction are off threefold on average, which passed. Its 12 other rates are off twentyfold, and their changes between like cases by 106%, which missed. The worst are its only two of transition metals: Ti(NMe2)4 with NH3 is ten million times too slow, for no known reason, and Fe(CO)4 with H2, which changes spin, 20,000 times too fast. Its 20 activation energies are off by 7 kJ/mol (42%), which missed. In that order CCSD(T), which lacks that Ti case, is off by 6%, 16%, elevenfold, eightfold and 21%. Four more cases have no calculated rate. Nearly all the rates are of silanes and germanes, and none is of Mo, W, Ru, Rh or Ir, nor of an exchange between centres, a silylation, an addition to an oxo or a transfer of O.", "In 47 random cases with a rate, most of them small, a separate search from other random starts gave one over ten times higher in 1 (2%), by 300,000 times, and over ten times lower in 2.", "DFT refines only the potential's lowest saddle for a stage, unless that fails. "], "molecules": {"Ti(CH3)Cl3": {"spin": "singlet", "reacting_bonds": ["Ti–C 2.01 Å, order 1.20"], "dipole_D": 1.74, "symmetry_number": 3}, "AlCl3": {"spin": "singlet", "reacting_bonds": ["Al–Cl 2.07 Å, order 1.27"], "charges_e": ["Al +0.54"], "dipole_D": 0.0, "symmetry_number": 6}, "TiCl4": {"spin": "singlet", "reacting_bonds": ["Ti–Cl 2.16 Å, order 1.20"], "dipole_D": 0.0, "symmetry_number": 12}, "Al(CH3)Cl2": {"spin": "singlet", "reacting_bonds": ["Al–C 1.93 Å, order 1.13"], "charges_e": ["Al +0.56"], "dipole_D": 2.13, "symmetry_number": 2}}, "reaction_enthalpy_at_298_K_kJ_mol": {"ωB97M-V": -10.4, "PW6B95-D3(BJ)": -19.1, "PBE0-D3(BJ)": -20.2, "r²SCAN-D4": -24.7, "CCSD(T)": -15.6, "range": "14.3 kJ/mol, 79% of their mean size", "signs": "agree"}, "of_which_zero_point_kJ_mol": 1.7, "reaction_entropy_at_298_K_J_mol_K": 1.4, "ωB97M-V_reaction_free_energy_at_1_bar_kJ_mol": {"100 °C": -10.6, "200 °C": -10.2, "300 °C": -9.6, "400 °C": -9.0}, "paths": [{"whole_spin": "singlet", "tries": 240, "path": "The lowest found. A lower one may exist.", "stages": [{"saddle_between": "the reactants' complex and the products' complex, by descents in DFT", "imaginary_mode_cm-1": "46i", "enthalpy_over_the_free_reactants_at_298_K_kJ_mol": {"ωB97M-V": 0.5, "PW6B95-D3(BJ)": -7.9, "PBE0-D3(BJ)": -6.5, "r²SCAN-D4": -2.8, "CCSD(T)": 2.2, "range": "10.1 kJ/mol, of values near zero", "signs": "differ"}, "of_which_zero_point_kJ_mol": 4.3, "entropy_at_298_K_J_mol_K": -166.8, "parting": ["Ti–C 2.08 Å, order 1.03", "Al–Cl 2.10 Å, order 1.14"], "forming": ["Ti–Cl 3.19 Å, order 0.14", "Al–C 2.50 Å, order 0.26"], "charge_on_the_first_reactants_atoms_e": 0.07, "structure_Å": "Ti 0.00 0.00 0.00; C -0.53 -0.17 -2.00; H -0.77 0.85 -2.35; H -1.43 -0.77 -2.18; H 0.30 -0.70 -2.52; Cl -0.09 2.06 0.65; Cl -1.69 -0.99 0.91; Cl 1.74 -1.20 0.48; Al 0.99 1.16 -3.48; Cl 2.25 1.35 -1.81; Cl 1.50 -0.21 -4.95; Cl -0.17 2.81 -3.99"}], "lowest_complexes_found": [{"what": "the reactants' complex", "enthalpy_over_the_free_reactants_at_298_K_kJ_mol": {"ωB97M-V": -72.0, "PW6B95-D3(BJ)": -77.4, "PBE0-D3(BJ)": -75.3, "r²SCAN-D4": -68.6, "range": "8.8 kJ/mol, 12% of their mean size", "signs": "agree"}, "entropy_at_298_K_J_mol_K": -162.2, "parting": ["Ti–C 2.01 Å, order 1.24", "Al–Cl 2.22 Å, order 0.74"], "forming": ["Ti–Cl 2.45 Å, order 0.59", "Al–C 4.00 Å, order 0.00"], "other_bonds_between_the_two": ["Cl–Al 2.20 Å, order 0.78"], "charge_on_the_first_reactants_atoms_e": 0.08}]}], "rates": {"°C": [100, 200, 300, 400], "log10_rate_constant_cm3_per_molecule_and_s": {"ωB97M-V": [-15.3, -15.3, -15.2, -15.1], "PW6B95-D3(BJ)": [-14.2, -14.3, -14.4, -14.5], "PBE0-D3(BJ)": [-14.4, -14.5, -14.6, -14.6], "r²SCAN-D4": [-14.9, -14.9, -14.9, -14.9], "CCSD(T)": [-15.6, -15.5, -15.4, -15.3], "range": [1.4, 1.2, 1.0, 0.8]}, "ωB97M-V_log10_chance_per_collision": [-5.7, -5.7, -5.7, -5.7], "ωB97M-V_limited_at_300_°C_by": "a saddle", "ωB97M-V_tunnelling_factor_at_the_highest_saddle": [1.0, 1.0, 1.0, 1.0]}, "doubts": ["Some of these results are doubtful; see the notes after them."], "notes_on_the_results": {"doubts": ["Its highest saddle lies below the free reactants in electronic energy, where transition-state theory overstates the rate. No barrier was sought on the way into the complex before it."]}, "run_times": ["search over shapes, conformers and spins, with the learned potential OrbMol-v2, 4 runs (4 to 8 atoms): 13 to 21 s each on 4 vCPUs (AMD EPYC, Intel Xeon).", "ωB97X-D3(BJ) relaxations and vibrations, and single points in four functionals, in PySCF, 2 runs (5 to 8 atoms): 186 to 237 s each on 8 vCPUs (AMD EPYC).", "ωB97X-D3(BJ) relaxations and vibrations, and single points in four functionals, in PySCF, 2 runs (4 to 7 atoms): 68 to 96 s each on 4 vCPUs (AMD EPYC).", "search for a reaction's path, with the learned potential OrbMol-v2, 2 runs (12 atoms): 313 to 546 s each on 16 vCPUs (AMD EPYC).", "ωB97X-D3(BJ) saddle search and vibrations, and single points in four functionals, in PySCF (12 atoms): 4,114 s on 16 vCPUs (AMD EPYC).", "ωB97X-D3(BJ) relaxation of a complex, its vibrations, and single points in four functionals, in PySCF (12 atoms): 1,102 s on 16 vCPUs (Intel Xeon).", "CCSD(T) in a triple-zeta basis, and MP2 in that and a quadruple-zeta one, in PySCF (12 atoms): 4,761 s on 32 vCPUs (AMD EPYC).", "CCSD(T) in a triple-zeta basis, and MP2 in that and a quadruple-zeta one, in PySCF, 3 runs (5 to 8 atoms): 114 to 796 s each on 8 vCPUs (AMD EPYC).", "CCSD(T) in a triple-zeta basis, and MP2 in that and a quadruple-zeta one, in PySCF (4 atoms): 81 s on 4 vCPUs (AMD EPYC)."]}